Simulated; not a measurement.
{"formula": "Y2MoSiO8", "space_group": "I-4", "property": "lattice thermal conductivity", "of": {"temperature_K": 300}, "method": {"name": "harmonic phonons by finite displacements in r²SCAN", "program": "Our DFT code for the forces and phonopy 4.13 for the interpolation, with our own scripts for the force constants and sums", "known_error": "In our tests of r²SCAN, 11 of 136 crystals with a measured structure had an imaginary mode, and in 7 crystals whose lowest mode was at 20i to 73i cm⁻¹, VASP's lay within 9 cm⁻¹ of it."}, "notes": ["Wavevectors q are in the reciprocal axes of the conventional cell.", "The remaining notes are on the crystal's structure and ground state.", "The gap in r²SCAN is typically 20 to 30% too narrow, by our tests."], "caution": "Some of these results are doubtful; see the notes after them.", "values": {"conductivity_W_per_m_K": null}, "structure": {"cell": {"a": 5.032, "c": 11.001}, "sites": [["Y", "2a", 0, 0, 0], ["Y", "2c", 0, 0.5, 0.25], ["Mo", "2b", 0, 0, 0.5], ["Si", "2d", 0, 0.5, 0.75], ["O", "8g", 0.1493, 0.2674, 0.4195], ["O", "8g", 0.1564, 0.7283, 0.8323]], "relaxed_in": "r²SCAN", "starting_structure": "a guess, made by putting other elements into another crystal's structure, and relaxing or resizing it with learned potentials"}, "ground_state": {"method": "r²SCAN", "program": "our DFT code", "energy_above_hull_meV_per_atom": 0, "magnetic_order": "none"}, "notes_on_the_results": {"notes": ["No conductivity was calculated, since the Boltzmann equation needs every phonon to be real.", "There are imaginary modes at 1 of the 4 wavevectors that were calculated. The lowest calculated mode is 49i cm⁻¹ at q = (1/2, 0, 1/2). It has 46% of its kinetic energy on Mo, 37% on O and 15% on Y. O moves furthest. So the crystal would distort at 0 K, unless zero-point motion prevents it. Heat can make such a structure stable, which harmonic phonons can't show."]}, "run_times": {"this_property": ["Our DFT code, r²SCAN single point, 21 runs (12 atoms, 128 k-points): 12 to 19 s each on 4 vCPUs (AMD EPYC), summing to 5.9 min.", "Our DFT code, r²SCAN single point, 64 runs (24 atoms, 64 k-points): 7 to 17 s each on 16 vCPUs, summing to 12 min.", "Our DFT code, r²SCAN DFPT permittivity and Born charges with their ground state (12 atoms, 128 k-points, further k-points of its own for the field's response): 8 s on 16 vCPUs (AMD EPYC).", "phonopy, phonon spectrum and thermal properties from given force constants (12 atoms): 5 s on 4 vCPUs (AMD EPYC).", "phonopy, phonon density of states from given force constants (12 atoms): 3 s on 4 vCPUs (AMD EPYC).", "Together these used 3.6 vCPU-hours."]}}